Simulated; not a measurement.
{"material": "amorphous Ge₃₀Sb₉Se₃₁.₇Te₂₉.₃", "family": "chalcogenide glasses", "design": {"Ge": 30, "As": 0, "Sb": 9, "Si": 0, "Ga": 0, "chalcogens": {"Se": 52, "Te": 48}}, "nominal_atomic_percent": {"Ge": 30, "Sb": 9, "Se": 31.72, "Te": 29.28}, "method": "One small cell of this glass, which a learned potential quenched from the melt. r²SCAN-D3 in the DFT code relaxed the atoms without spin, in a cell whose volume the potential had set, and HSE06 was run on the result. A gap lies between a cell's highest filled and lowest empty levels at Γ. The gap without tail states leaves about four orbitals per hundred atoms out of each band. The formation energy is from the elements' crystals, with no correction. The quench is many orders of magnitude faster than any real melt's, and the glass has no hydrogen or pores, so a deposited film may be denser or lighter. This composition may crystallise or unmix when it is really melted. In tests r²SCAN-D3 lowered the potential's resting cells by 20 to 75 meV/atom, so the potential's structures are approximate.", "check_against_measurements": "None of these values has been checked against measurements.", "atoms_in_the_cell": {"Ge": 25, "Sb": 8, "Se": 26, "Te": 24}, "shows_crystalline_order": false, "formation_energy_ev_per_atom": -0.059, "r2scan_gap_ev": 0.664, "r2scan_gap_without_tail_states_ev": 1.139, "hse06_gap_ev": 0.944, "hse06_gap_without_tail_states_ev": 1.512, "relaxation": {"converged": true, "steps": 32, "energy_change_ev": -2.522, "largest_force_left_ev_per_angstrom": 0.036}, "structure_from_the_learned_potential": {"cubic_cell_side_angstrom": 13.838, "positions_angstrom": {"Ge": [[7.71, 0.941, 8.06], [8.849, 13.418, 1.049], [11.433, 8.623, 6.071], [1.924, 11.992, 5.558], [10.005, 2.72, 1.811], [3.311, 0.852, 12.142], [13.016, 3.333, 6.176], [1.156, 4.459, 0.906], [4.669, 9.872, 3.433], [3.796, 4.069, 10.575], [9.051, 11.903, 11.811], [5.802, 1.036, 12.634], [8.155, 3.418, 5.66], [7.284, 4.037, 10.773], [3.444, 11.596, 8.664], [6.183, 0.513, 4.465], [13.561, 3.546, 8.618], [7.602, 0.039, 11.178], [8.473, 13.33, 4.991], [1.541, 0.547, 5.114], [8.402, 9.059, 4.562], [8.047, 7.271, 6.266], [4.116, 6.256, 2.22], [6.319, 6.741, 9.469], [1.604, 12.186, 2.093]], "Sb": [[0.416, 11.924, 11.601], [2.981, 4.186, 6.22], [10.731, 9.235, 10.464], [12.044, 5.531, 2.637], [13.174, 7.012, 12.398], [6.022, 7.102, 13.244], [12.875, 2.663, 11.885], [0.431, 8.821, 8.573]], "Se": [[0.784, 4.549, 4.916], [13.831, 1.479, 9.789], [9.626, 0.772, 6.674], [5.85, 4.457, 8.817], [3.191, 4.055, 2.125], [9.686, 1.386, 13.599], [10.638, 8.61, 3.802], [3.833, 1.688, 9.954], [0.336, 6.768, 1.087], [8.227, 6.254, 10.868], [8.156, 9.782, 11.063], [6.059, 1.92, 6.637], [6.732, 12.922, 9.138], [9.588, 11.352, 0.223], [3.511, 7.219, 0.133], [6.748, 5.457, 5.489], [0.666, 10.889, 3.87], [6.138, 3.458, 12.81], [1.33, 3.891, 12.427], [13.715, 8.025, 6.097], [11.159, 11.804, 10.657], [11.22, 8.61, 12.947], [7.005, 9.825, 2.777], [2.639, 1.675, 6.859], [6.608, 8.384, 7.813], [10.149, 7.151, 7.496]], "Te": [[11.258, 11.098, 6.855], [6.24, 13.66, 1.123], [7.455, 2.626, 3.178], [12.842, 0.836, 5.474], [3.255, 8.825, 8.146], [3.609, 10.78, 1.178], [10.341, 13.294, 3.181], [8.998, 2.146, 10.103], [8.466, 11.043, 6.388], [3.349, 12.025, 11.508], [13.119, 2.958, 1.964], [13.461, 12.507, 0.42], [3.479, 7.662, 4.3], [6.71, 6.142, 2.058], [4.209, 7.663, 10.652], [1.857, 5.142, 8.717], [1.139, 9.178, 11.867], [10.032, 5.204, 0.743], [11.789, 4.693, 10.178], [6.242, 9.901, 13.157], [0.732, 11.673, 7.981], [10.86, 4.503, 5.245], [4.56, 11.636, 5.458], [2.467, 0.757, 2.708]]}}, "structure_relaxed_by_dft": {"cubic_cell_side_angstrom": 13.838, "positions_angstrom": {"Ge": [[7.727, 0.796, 8.025], [9.319, 13.217, 1.115], [11.175, 8.222, 5.982], [2.017, 12.231, 5.723], [10.2, 2.603, 2.077], [3.512, 0.918, 12.751], [13.062, 3.357, 6.015], [1.123, 4.643, 0.769], [4.519, 10.164, 3.483], [3.548, 3.973, 10.939], [9.372, 11.743, 11.645], [6.037, 0.758, 12.904], [7.994, 3.514, 5.821], [7.16, 3.762, 10.831], [3.854, 10.736, 8.459], [6.423, 0.532, 4.156], [13.294, 3.537, 8.543], [7.741, 13.652, 11.28], [8.585, 13.175, 4.997], [1.703, 0.756, 5.308], [8.085, 9.117, 4.699], [7.588, 7.286, 6.274], [4.205, 6.642, 1.831], [6.026, 6.537, 9.535], [1.773, 12.563, 2.231]], "Sb": [[0.376, 12.324, 11.881], [3.02, 4.126, 6.66], [10.803, 9.204, 9.888], [12.055, 5.625, 2.67], [13.537, 7.205, 11.951], [6.059, 7.87, 12.978], [12.526, 2.943, 11.877], [13.73, 9.12, 8.154]], "Se": [[1.12, 4.394, 4.972], [13.23, 1.503, 9.8], [9.738, 0.465, 6.829], [5.647, 4.181, 8.952], [3.282, 4.431, 1.815], [9.948, 1.313, 13.768], [10.198, 8.365, 3.796], [3.702, 1.626, 10.415], [0.317, 6.902, 0.672], [7.993, 6.005, 10.862], [8.316, 9.756, 10.876], [6.134, 1.747, 6.58], [6.695, 12.883, 9.237], [10.062, 11.271, 0.022], [3.543, 7.753, 13.671], [6.43, 5.448, 5.437], [0.678, 11.299, 4.005], [6.432, 3.178, 12.985], [1.211, 3.644, 12.424], [13.202, 7.094, 6.454], [11.245, 11.77, 10.157], [11.193, 8.196, 12.285], [6.863, 9.983, 2.871], [2.549, 1.656, 7.322], [6.478, 8.369, 8.093], [9.665, 7.007, 7.413]], "Te": [[11.934, 10.64, 6.57], [6.727, 13.383, 1.365], [7.534, 2.789, 3.217], [12.964, 0.866, 5.351], [2.953, 8.233, 7.796], [3.723, 11.256, 1.066], [10.528, 12.701, 3.348], [8.997, 1.952, 10.135], [8.247, 10.978, 6.476], [3.257, 12.165, 11.988], [13.276, 3.128, 2.043], [13.612, 13.112, 0.648], [3.321, 7.864, 3.981], [6.748, 6.4, 1.535], [3.738, 7.602, 10.46], [1.642, 4.967, 8.995], [1.152, 9.592, 11.757], [9.992, 5.044, 0.886], [11.609, 4.917, 10.002], [6.246, 10.642, 12.907], [1.362, 11.959, 8.232], [10.939, 4.484, 5.065], [4.569, 11.568, 5.839], [2.77, 1.07, 2.985]]}}, "run_times": ["a learned potential's quench at 0.5 K/ps in LAMMPS, 4 melts to a run, 4 runs (400 atoms): 5,819 to 9,123 s each on 4 vCPUs (AMD EPYC).", "a learned potential's quench of 6 small cells in LAMMPS (83 atoms): 217 s on 4 vCPUs (AMD EPYC).", "r²SCAN-D3 relaxation, 6 runs (77 to 83 atoms): 129 to 403 s each on 16 vCPUs (AMD EPYC, Intel Xeon).", "r²SCAN-D3 single point, 6 runs (77 to 83 atoms): 10 to 34 s each on 16 vCPUs (AMD EPYC, Intel Xeon).", "HSE06 single point, 6 runs (77 to 83 atoms): 33 to 64 s each on 16 vCPUs (AMD EPYC, Intel Xeon)."]}